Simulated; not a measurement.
{"formula": "Ta4WS8", "space_group": "P6_3/mmc", "property": "orbital make-up of the electronic states", "method": {"name": "r²SCAN, with Löwdin's projections of the states", "program": "our DFT code", "known_error": "In our tests on 61 crystals, our DFT code and VASP agreed within 0.05 eV on a centre and 1 point on a share nine times in ten, but another choice of orbitals often changes a share by 10 to 60% of itself, and typically moves a centre by 0.1 eV, or by 0.3 for an early metal's d and 0.7 for a metal's p."}, "notes": ["Our DFT code projects the states on free atoms' orbitals, made orthogonal by Löwdin's method, and our own script averages over energy, so counts and shares are approximate.", "A shell's centre is the mean energy of the middle 80% of its filled states, over all its element's atoms, and its marks are the means around their 10% and 90% points. Its count includes its share of the bonds, so a formally empty shell has one too.", "Energies are from the Fermi level, and states are counted down to −17 eV. A shell may have gaps between its marks, so its centre is a mean and needn't be a level. Weight in a distant band can pull a mark far out, and the centre too.", "Densities of states are of both spins, and are converged to about 5%, except beside narrow peaks and in dips. Those at the Fermi level are averaged over about 0.1 eV, so beside a steep edge they take in its tail.", "The rest of the states lies in shells that aren't named, such as most elements' outer s, or in no orbital, as between the atoms. Most metals' empty p shells aren't projected on, so their neighbours' counts and shares take in part of that weight.", "These states are calculated without spin–orbit coupling, which would split Ta 5d and W 5d.", "The remaining notes are on the crystal's structure and ground state.", "The magnetic orders were compared without spin–orbit coupling, which is strong on W, and can change which is lowest.", "r²SCAN can give a metal moments that are too large, or that the real one lacks, and can choose the wrong order."], "caution": "The crystal's structure or ground state is in some doubt; see the notes after the results.", "values": {"filled_shells": {"W 5d": {"electrons_per_atom": 4.8, "centre_eV": -3.69, "lower_mark_eV": null, "upper_mark_eV": -0.9}, "Ta 5d": {"electrons_per_atom": 4.0, "centre_eV": null, "lower_mark_eV": null, "upper_mark_eV": -0.7}, "S 3p": {"electrons_per_atom": 4.4, "centre_eV": -4.53, "lower_mark_eV": -6.8, "upper_mark_eV": -2.5}}, "states_at_the_fermi_level_per_eV_per_atom": 0.065, "mean_states_per_eV_per_atom_in_ranges_from_the_fermi_level": {"−1.5 to 0 eV": 0.43, "−0.3 to 0 eV": 0.17, "0 to 0.3 eV": 0.077, "0 to 1.5 eV": 0.26}, "shares_at_the_fermi_level_percent": {"W 5d": 36, "Ta 5d": 31, "S 3p": 28, "the rest": 6}, "states_at_the_fermi_level_per_eV_per_atom_of_its_element": {"W 5d": 0.3, "Ta 5d": 0.067, "S 3p": 0.029}}, "structure": {"cell": {"a": 6.642, "c": 12.292}, "sites": [["W", "2a", 0, 0, 0], ["Ta", "2b", 0, 0, 0.25], ["Ta", "6h", 0.4936, 0.9872, 0.25], ["S", "4f", "1/3", "2/3", 0.1196], ["S", "12k", 0.1673, 0.3346, 0.6227]], "relaxed_in": "r²SCAN", "starting_structure": "a guess, made by putting other elements into a known structure and scaling its cell"}, "ground_state": {"method": "r²SCAN", "program": "our DFT code", "energy_above_hull_meV_per_atom": 27, "magnetic_order": "antiferromagnetic"}, "notes_on_the_results": {"notes": ["Part of Ta 5d lies far down, among the s bands, which pull its lower mark down to −10.0 eV, and can pull its centre too, which comes out at −3.55 eV, so neither is given as a value.", "Part of W 5d lies far down, among the s bands, which pull its lower mark down to −8.9 eV, so that isn't given as a value.", "Within 1.5 eV of the Fermi level the density of states, per eV and atom and averaged over about 0.1 eV, is highest (0.71) at −1.10 eV. It stays above half of that from −1.48 to −0.38 eV. Within 1.5 eV of the Fermi level it is lowest (0.052) at +0.05 eV.", "The remaining notes are on the crystal's structure and ground state.", "A non-collinear magnetic order, of which none was calculated, is likely to be lower.", "The ground state's bands, in r²SCAN, touch or overlap only slightly, and that functional can close a real gap.", "Spin–orbit coupling takes the ground state's density of states at the Fermi level from 0.07 to 0.10 per eV per atom."]}, "run_times": {"this_property": ["Our DFT code, r²SCAN single point with density of states (52 atoms, 54 k-points, 360-point k-mesh for the density of states, spin-polarised): 6.6 min on 16 vCPUs (Intel Xeon)."]}}